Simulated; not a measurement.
{"formula": "YBi15Ti12O48", "space_group": "P1", "property": "effective masses", "method": {"name": "r²SCAN without spin–orbit coupling or phonons, as the bare bands' conductivity masses, averaged over each edge's carriers at 300 K", "program": "The DFT code and BoltzTraP2 26.3.1"}, "notes": ["A carrier's mass is the harmonic mean over directions.", "The distance to the next band is the least at one k-point, among the states within 0.1 eV of the edge.", "A density-of-states mass gives the effective density of states at 300 K, and can lie under the conductivity mass where a band isn't parabolic.", "Spin–orbit coupling on its heavy atoms can change the masses markedly.", "Values are capped at 50 mₑ. A heavier mass is only rough, and the interpolation's noise can make it far too light.", "The calculated cell is nearly 2 copies of a smaller one. That folds the bands, so the next band can be the same one, brought from another wavevector."], "caution": "Some of these results are doubtful; see the notes after them.", "structure": {"cell": {"a": 5.445, "b": 10.781, "c": 16.84, "alpha": 89.95, "beta": 80.67, "gamma": 89.8}, "sites": [["Y", "1a", 0.0012, -0.0064, -0.0075], ["Bi", "1a", 0.1114, 0.4925, 0.7331], ["Bi", "1a", 0.1144, 0.9955, 0.7334], ["Bi", "1a", 0.2552, 0.5075, 0.4385], ["Bi", "1a", 0.2554, 0.0065, 0.4382], ["Bi", "1a", 0.3197, 0.2587, 0.2848], ["Bi", "1a", 0.3225, 0.7596, 0.2838], ["Bi", "1a", 0.4934, 0.2493, 0.0003], ["Bi", "1a", 0.4933, 0.7513, 0.9985], ["Bi", "1a", 0.6131, 0.2521, 0.7324], ["Bi", "1a", 0.6162, 0.7514, 0.7327], ["Bi", "1a", 0.7532, 0.2376, 0.4389], ["Bi", "1a", 0.7553, 0.7384, 0.4383], ["Bi", "1a", 0.8217, 0.4856, 0.285], ["Bi", "1a", 0.8219, 0.9869, 0.2837], ["Bi", "1a", 0.9897, 0.4969, 0.0021], ["Ti", "1a", 0.0927, 0.7451, 0.872], ["Ti", "1a", 0.096, 0.2458, 0.872], ["Ti", "1a", 0.2255, 0.7469, 0.6086], ["Ti", "1a", 0.2243, 0.2459, 0.6083], ["Ti", "1a", 0.4726, 0.5008, 0.1222], ["Ti", "1a", 0.4832, 1.0006, 0.119], ["Ti", "1a", 0.5912, 0.5004, 0.8715], ["Ti", "1a", 0.5963, 1.0028, 0.8734], ["Ti", "1a", 0.7235, 0.5, 0.609], ["Ti", "1a", 0.7259, 0.9996, 0.6078], ["Ti", "1a", 0.9751, 0.2421, 0.1224], ["Ti", "1a", 0.9762, 0.7498, 0.1194], ["O", "1a", 0.0104, 0.389, 0.6244], ["O", "1a", 0.011, 0.8887, 0.6254], ["O", "1a", 0.0608, 0.1275, 0.3642], ["O", "1a", 0.06, 0.6277, 0.3638], ["O", "1a", 0.0605, 0.3773, 0.3649], ["O", "1a", 0.0615, 0.8775, 0.3635], ["O", "1a", 0.0845, 0.7103, 0.988], ["O", "1a", 0.0923, 0.2042, 0.9874], ["O", "1a", 0.1982, 0.7862, 0.7587], ["O", "1a", 0.1953, 0.277, 0.7554], ["O", "1a", 0.2346, 0.8938, 0.0806], ["O", "1a", 0.2339, 0.3905, 0.0889], ["O", "1a", 0.3007, 0.1507, 0.1174], ["O", "1a", 0.296, 0.6509, 0.1171], ["O", "1a", 0.2798, 0.7246, 0.505], ["O", "1a", 0.2809, 0.2238, 0.5046], ["O", "1a", 0.4229, 0.6482, 0.8572], ["O", "1a", 0.4335, 0.1474, 0.8556], ["O", "1a", 0.3236, 0.8983, 0.8997], ["O", "1a", 0.3347, 0.3903, 0.8888], ["O", "1a", 0.4356, 0.9641, 0.2242], ["O", "1a", 0.4332, 0.4687, 0.2273], ["O", "1a", 0.4545, 0.6172, 0.6463], ["O", "1a", 0.4582, 0.1165, 0.644], ["O", "1a", 0.5093, 0.3588, 0.6242], ["O", "1a", 0.512, 0.8577, 0.6249], ["O", "1a", 0.5594, 0.1181, 0.3643], ["O", "1a", 0.5606, 0.3689, 0.3648], ["O", "1a", 0.5609, 0.6183, 0.3643], ["O", "1a", 0.5611, 0.8686, 0.3633], ["O", "1a", 0.5904, 0.0411, 0.9883], ["O", "1a", 0.5855, 0.5324, 0.9872], ["O", "1a", 0.6951, 0.4669, 0.7557], ["O", "1a", 0.6983, 0.965, 0.7589], ["O", "1a", 0.7388, 0.86, 0.0838], ["O", "1a", 0.7379, 0.3578, 0.0887], ["O", "1a", 0.798, 0.0971, 0.1174], ["O", "1a", 0.7956, 0.6, 0.1159], ["O", "1a", 0.7798, 0.0209, 0.504], ["O", "1a", 0.7786, 0.5243, 0.5055], ["O", "1a", 0.9197, 0.6058, 0.8548], ["O", "1a", 0.9347, 0.0967, 0.8604], ["O", "1a", 0.8386, 0.3565, 0.8886], ["O", "1a", 0.8363, 0.8604, 0.897], ["O", "1a", 0.9352, 0.2765, 0.2279], ["O", "1a", 0.9364, 0.7833, 0.2246], ["O", "1a", 0.9568, 0.6307, 0.6457], ["O", "1a", 0.9555, 0.1299, 0.6437]], "relaxed_in": "r²SCAN", "starting_structure": "a guess, made by putting other elements into another crystal's structure, and relaxing or resizing it with learned potentials"}, "values": {"electron_mass_mₑ": 1.4, "electron_masses_by_direction_mₑ": {"along a": 0.89, "along b": 0.97, "normal to the ab plane": "over 50"}, "electron_density_of_states_mass_mₑ": 1.7, "effective_density_of_conduction_states_at_300_K_per_cm3": 5.7e+19, "distance_to_the_next_conduction_band_eV": 0.16, "hole_mass_mₑ": 4.1, "hole_masses_by_direction_mₑ": {"at 7° from b": 1.9, "at 7° from a": 5.2, "normal to the ab plane": "over 50"}, "hole_density_of_states_mass_mₑ": 3.7, "effective_density_of_valence_states_at_300_K_per_cm3": 1.8e+20, "distance_to_the_next_valence_band_eV": 0.02}, "ground_state": {"method": "r²SCAN", "program": "dft", "energy_above_hull_meV_per_atom": 0, "magnetic_order": "none"}, "notes_on_the_results": {"notes": ["Electrons: 0.89 mₑ along a, 0.97 along b and 6400 normal to the ab plane, with a harmonic mean of 1.39. Their density-of-states mass, with all bands and valleys, is 1.73 mₑ. At the edge's own wavevector, the next band lies 0.23 eV higher. Among the states within 0.1 eV of the edge, that vertical distance falls to about 0.16 eV.", "Holes: 1.88 mₑ at 7° from b, 5.19 at 7° from a and 2500 normal to the ab plane, with a harmonic mean of 4.14. Their density-of-states mass, with all bands and valleys, is 3.68 mₑ. At the edge's own wavevector, the next band lies 0.19 eV lower. Among the states within 0.1 eV of the edge, that vertical distance falls to about 0.02 eV.", "The remaining notes are on the crystal's structure and ground state.", "The crystal's relaxation moved far from the starting structure.", "Without spin–orbit coupling, a wide gap in r²SCAN of an oxide of Bi is typically within about 10% of the measured edge of absorption."], "on_the_method": {"known_error": "We have no test on bands as narrow as its holes', whose masses depend strongly on the functional, and whose real carriers often hop as small polarons."}}, "run_times": {"this_property": ["r²SCAN single point with band energies, 5 runs (76 atoms, 18 k-points): from 3.1 min (bands at 36 k-points) to 16 min (bands at 320 k-points) on 16 vCPUs (Intel Xeon), summing to 50 min.", "BoltzTraP2, band interpolation and Boltzmann transport (76 atoms, 11 bands, 486 irreducible k-points): 3 s on 4 vCPUs (AMD EPYC).", "Together these used 13 vCPU-hours."]}}